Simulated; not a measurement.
{"property": "how strain changes a point defect's energies", "host": "zinc-blende InP", "formula": "InP", "defect": "Be on a site of In paired with P on a site of In", "symbol": "Be_In–P_In", "method": "Plane-wave PAW DFT, in a supercell of 256 sites with one k-point away from Γ, Gaussian smearing of 0.01 eV and no symmetry, at 0 K and without vibrations, dispersion or spin–orbit coupling. Each charge starts from its own lowest site, structure and spin, which a search of many sites, rebonded shapes and random moves had found in r²SCAN and HSE06, without strain and with an older build. HSE06 relaxed the atoms to 0.005 eV/Å without strain, and to 0.01 at each strain of the series. DD-r²SCAN and r²SCAN each moved the atoms again, without strain. Each method has its own lattice and elastic constants, and its cutoff's middle is 390 eV in HSE06, 450 eV in DD-r²SCAN and 450 eV in r²SCAN. DD-r²SCAN is a dielectric-dependent global hybrid on r²SCAN, whose 10.3% of exact exchange is the inverse of r²SCAN's optical permittivity. Each relaxed cell was searched for lower electronic states, with an open shell's net spin held. A strained one starts from the unstrained structure and magnetic order, so another form may come lower under strain. Dipoles come from the stress less the perfect supercell's, averaged over the defect's own symmetry. Charged formation energies have Kumagai and Oba's correction, with r²SCAN's static permittivity and its slope in the strain. Their dipoles take the band edge's own slope, in place of the program's estimated offset.", "known_error": "Against measurements, and as a share of their mean size, HSE06 missed the volumes of 12 dopants in Si, Ge, GaAs and diamond by 20% on average, the pressure shifts of 16 levels in Si, Ge, GaAs and InP by 19%, and the traceless dipoles of 6 defects in Si and diamond by 26%, with every clear sign right. Most of those levels' shifts are largely the band's own. No other host was checked, and so no oxide or nitride.", "definitions": "Strain and stress are positive in tension. The conventional cell's a lies along x and its b in the plane of x and y, and tensors are listed as xx, yy, zz, yz, xz and xy. The elastic dipole is minus the formation energy's slope in the strain, with the atoms' chemical potentials fixed. The relaxation volume is that energy's slope in the pressure, where 1 Å³ is 6.24 meV/GPa. It's the crystal's change of volume at a fixed number of sites. An atom's listed neighbours are only its nearest, and may leave out bonds that are over about a tenth longer. A charged defect's values depend on where its electrons go, and have the Fermi level tied to the valence band's top unless they name the conduction band. Where a strain splits either edge, dipoles and slopes take its mean, while the series takes the highest valence state and the lowest conduction one. Under biaxial strain the crystal is a film on the named plane with a free face, and under uniaxial stress a bar along the named direction with free sides, both by linear elasticity. Slopes are for the printed orientation under each equivalent plane or direction. The series takes at each sign the one that lowers the energy most, as if the defect could turn. Each charge is oriented and turned by itself, so the difference of two charges' printed slopes needn't be a level's.", "notes": [], "host_crystal": {"space_group": "F-43m", "a_b_c_Å": {"HSE06": [5.902, 5.902, 5.902], "DD-r²SCAN": [5.892, 5.892, 5.892], "r²SCAN": [5.907, 5.907, 5.907]}, "volume_per_atom_Å3": {"HSE06": 25.7, "DD-r²SCAN": 25.57, "r²SCAN": 25.76}, "bulk_modulus_GPa": {"HSE06": 69, "DD-r²SCAN": 71, "r²SCAN": 68}, "elastic_constants_in_HSE06_GPa": {"C11": 100, "C12": 54, "C44": 47}, "band_gap_eV": {"HSE06": 1.36, "DD-r²SCAN": 1.53, "r²SCAN": 1.03}, "gap_under_pressure_meV_per_GPa": {"HSE06": 88.5, "DD-r²SCAN": 87.7, "r²SCAN": 85.5}, "dipole_to_add_per_unit_charge_for_the_conduction_band_in_HSE06_eV": [6.1, 6.1, 6.1, 0.0, 0.0, 0.0]}, "states": [{"charge": 1, "net_spin_μB": 0, "structure_in_HSE06": {"point_group_within_0.04_Å": "m", "in_words": "One Be has 3 P at 2.21 to 2.26 Å and 1 P at 2.52 Å, and lies on a site of In, which in the perfect crystal has 4 neighbours at a mean 2.56 Å. One P has 4 P at 2.25 to 2.27 Å, and lies on a site of In, which in the perfect crystal has 4 neighbours at a mean 2.56 Å. The host's other largest moves are P by 0.36 Å, P by 0.34 Å, P by 0.32 Å and P by 0.31 Å.", "nearest_atoms_Å": ["Be 0.07 1.46 1.46", "P -0.07 -1.46 -1.46", "P 1.26 2.78 0.15", "P 1.26 0.15 2.78", "P 1.25 -2.79 -0.20", "P -1.35 2.70 2.70", "P 1.25 -0.20 -2.79", "P -1.21 -0.08 -0.08", "P -1.35 -2.78 -2.78"]}, "Bader_charges_and_volumes_in_HSE06": "Be +1.58 e and 2.9 Å³; P +0.01 e and 18.9 Å³; the perfect host's In +0.99 e and 21.4 Å³; the perfect host's P -0.99 e and 30.0 Å³", "elastic_dipole_eV": {"HSE06": [-16.7, -17.0, -17.0, 0.5, 0.4, 0.4], "DD-r²SCAN": [-16.7, -17.0, -17.0, 0.5, 0.5, 0.5], "r²SCAN": [-16.2, -16.5, -16.5, 0.4, 0.4, 0.4]}, "relaxation_volume_Å3": {"HSE06": -39.1, "DD-r²SCAN": -38.0, "r²SCAN": -38.5}, "relaxation_volume_with_the_Fermi_level_at_the_conduction_band_Å3": {"HSE06": -24.9, "DD-r²SCAN": -24.0, "r²SCAN": -24.8}, "slopes_of_the_formation_energy": {"meV_per_%_of_biaxial_strain": {"(0 0 1), (0 1 0)": {"HSE06": 155, "DD-r²SCAN": 152, "r²SCAN": 147}, "(1 0 0)": {"HSE06": 161, "DD-r²SCAN": 157, "r²SCAN": 153}}, "meV_per_%_of_strain_under_uniaxial_stress": {"[1 1 0], [1 0 1]": {"HSE06": 72, "DD-r²SCAN": 70, "r²SCAN": 69}, "[1 -1 0], [1 0 -1]": {"HSE06": 81, "DD-r²SCAN": 80, "r²SCAN": 77}, "[0 1 1]": {"HSE06": 75, "DD-r²SCAN": 73, "r²SCAN": 72}, "[0 1 -1]": {"HSE06": 84, "DD-r²SCAN": 83, "r²SCAN": 80}}}}, {"charge": 0, "net_spin_μB": 1, "structure_in_HSE06": {"point_group_within_0.04_Å": "m", "in_words": "One Be has 4 P at 2.23 to 2.33 Å, and lies on a site of In, which in the perfect crystal has 4 neighbours at a mean 2.56 Å. One P has 3 P at 2.27 to 2.28 Å and 1 P at 2.70 Å, and lies 0.22 Å from a site of In, which in the perfect crystal has 4 neighbours at a mean 2.56 Å. The host's other largest moves are P by 0.39 Å and P by 0.33 Å. The largest moments, in μB, are 0.34 on P and 0.19 on P.", "nearest_atoms_Å": ["P 1.41 -0.03 1.41", "Be -1.41 0.03 -1.41", "P -2.74 1.26 -0.11", "P -0.11 1.26 -2.73", "P -2.67 -1.35 -2.67", "P 2.78 1.30 0.19", "P 0.18 1.30 2.78", "P 0.01 -1.16 0.01", "P 3.01 -1.50 3.01"]}, "Bader_charges_and_volumes_in_HSE06": "Be +1.58 e and 2.8 Å³; P +0.07 e and 20.6 Å³", "elastic_dipole_eV": {"HSE06": [-15.6, -16.1, -15.6, -2.9, 3.5, -2.9], "DD-r²SCAN": [-15.5, -16.0, -15.5, -2.9, 3.6, -2.9], "r²SCAN": [-15.2, -15.6, -15.2, -2.7, 3.4, -2.7]}, "relaxation_volume_Å3": {"HSE06": -36.5, "DD-r²SCAN": -35.4, "r²SCAN": -35.9}, "slopes_of_the_formation_energy": {"meV_per_%_of_biaxial_strain": {"(0 0 1), (1 0 0)": {"HSE06": 150, "DD-r²SCAN": 146, "r²SCAN": 142}, "(0 1 0)": {"HSE06": 141, "DD-r²SCAN": 136, "r²SCAN": 133}}, "meV_per_%_of_strain_under_uniaxial_stress": {"[1 1 0], [0 1 1]": {"HSE06": 103, "DD-r²SCAN": 102, "r²SCAN": 98}, "[1 -1 0], [0 1 -1]": {"HSE06": 45, "DD-r²SCAN": 43, "r²SCAN": 43}, "[1 0 -1]": {"HSE06": 105, "DD-r²SCAN": 104, "r²SCAN": 100}, "[1 0 1]": {"HSE06": 34, "DD-r²SCAN": 31, "r²SCAN": 32}}}}, {"charge": -1, "net_spin_μB": 0, "structure_in_HSE06": {"point_group_within_0.04_Å": "m", "in_words": "One Be has 4 P at 2.23 to 2.24 Å, and lies on a site of In, which in the perfect crystal has 4 neighbours at a mean 2.56 Å. One P has 3 P at 2.28 to 2.29 Å, and lies 0.34 Å from a site of In, which in the perfect crystal has 4 neighbours at a mean 2.56 Å. The host's other largest moves are P by 0.49 Å, P by 0.33 Å and P by 0.33 Å.", "nearest_atoms_Å": ["Be -1.39 0.04 -1.39", "P 1.39 -0.04 1.39", "P -0.03 -1.10 -0.04", "P -2.64 -1.34 -2.65", "P -0.06 1.29 -2.69", "P -2.68 1.29 -0.06", "P 2.80 1.33 0.21", "P 0.21 1.33 2.80"]}, "Bader_charges_and_volumes_in_HSE06": "Be +1.58 e and 2.7 Å³; P +0.12 e and 21.3 Å³", "elastic_dipole_eV": {"HSE06": [-13.7, -16.1, -13.7, -4.9, 7.1, -4.9], "DD-r²SCAN": [-13.5, -16.2, -13.5, -4.8, 7.2, -4.8], "r²SCAN": [-13.2, -15.8, -13.2, -4.3, 6.7, -4.3]}, "relaxation_volume_Å3": {"HSE06": -33.5, "DD-r²SCAN": -32.5, "r²SCAN": -33.1}, "relaxation_volume_with_the_Fermi_level_at_the_conduction_band_Å3": {"HSE06": -47.7, "DD-r²SCAN": -46.6, "r²SCAN": -46.7}, "slopes_of_the_formation_energy": {"meV_per_%_of_biaxial_strain": {"(0 0 1), (1 0 0)": {"HSE06": 151, "DD-r²SCAN": 150, "r²SCAN": 146}, "(0 1 0)": {"HSE06": 101, "DD-r²SCAN": 94, "r²SCAN": 92}}, "meV_per_%_of_strain_under_uniaxial_stress": {"[1 1 0], [0 1 1]": {"HSE06": 124, "DD-r²SCAN": 123, "r²SCAN": 116}, "[1 -1 0], [0 1 -1]": {"HSE06": 25, "DD-r²SCAN": 26, "r²SCAN": 29}, "[1 0 -1]": {"HSE06": 122, "DD-r²SCAN": 119, "r²SCAN": 113}, "[1 0 1]": {"HSE06": -22, "DD-r²SCAN": -26, "r²SCAN": -22}}}}], "levels": [{"transition": "(+1/0)", "above_the_valence_band_eV": {"HSE06": 1.14, "DD-r²SCAN": 1.11, "r²SCAN": 0.84}, "growth_of_its_distance_from_the_valence_band_meV_per_GPa": {"HSE06": 16, "DD-r²SCAN": 17, "r²SCAN": 16}, "growth_of_its_distance_from_the_conduction_band_meV_per_GPa": {"HSE06": 73, "DD-r²SCAN": 71, "r²SCAN": 70}}, {"transition": "(0/-1)", "above_the_valence_band_eV": {"HSE06": 1.25, "DD-r²SCAN": 1.31, "r²SCAN": 1.03}, "growth_of_its_distance_from_the_valence_band_meV_per_GPa": {"HSE06": 19, "DD-r²SCAN": 18, "r²SCAN": 18}, "growth_of_its_distance_from_the_conduction_band_meV_per_GPa": {"HSE06": 70, "DD-r²SCAN": 70, "r²SCAN": 67}}], "agreement_of_the_methods": "Each of the defect's volumes and slopes has 3 methods. Of the 27 that aren't close to zero, they agree on every sign, and their range is a median 5% of the largest size. They agree on the order of the charges' volumes.", "series_in_HSE06": {"hydrostatic_pressure": {"volume_change_%": [-1.5, 0.0, 1.5], "pressure_GPa": [1.08, 0.0, -1.0], "band_gap_eV": [1.456, 1.364, 1.272], "charge_+1": {"change_in_formation_energy_meV": [-261, 0, 244], "the_same_at_the_conduction_band_meV": [-169, 0, 152], "mean_distance_from_Be_to_its_3_nearest_P_Å": [2.215, 2.225, 2.233], "mean_distance_from_P_to_its_4_nearest_P_Å": [2.251, 2.261, 2.27]}, "charge_0": {"change_in_formation_energy_meV": [-245, 0, 229], "mean_distance_from_Be_to_its_4_nearest_P_Å": [2.243, 2.261, 2.278], "mean_distance_from_P_to_its_3_nearest_P_Å": [2.263, 2.272, 2.282]}, "charge_-1": {"change_in_formation_energy_meV": [-227, 0, 209], "mean_distance_from_Be_to_its_4_nearest_P_Å": [2.22, 2.238, 2.256], "mean_distance_from_P_to_its_3_nearest_P_Å": [2.277, 2.288, 2.299]}, "(+1/0)_above_the_valence_band_eV": [1.155, 1.139, 1.124], "(0/-1)_above_the_valence_band_eV": [1.268, 1.25, 1.23]}, "biaxial_strain_on_(0 0 1)_unless_another_is_named": {"strain_%": [-2.0, -1.0, 0.0, 1.0, 2.0], "stress_GPa": [-2.05, -0.99, 0.0, 0.94, 1.82], "volume_change_per_unit_strain": 0.93, "band_gap_eV": [1.398, 1.384, 1.364, 1.24, 1.119], "rise_of_the_valence_top_beyond_its_mean_slope_meV": [75, 36, 0, 66, 127], "what_spin–orbit_coupling_would_add_to_that_rise_meV": [-3, -2, 0, -21, -28], "charge_+1": {"plane": ["(1 0 0)", "(1 0 0)", null, "(0 0 1)", "(0 0 1)"], "change_in_formation_energy_meV": [-270, -131, 0, 217, 423], "the_same_at_the_conduction_band_meV": [-236, -111, 0, 93, 178], "mean_distance_from_Be_to_its_3_nearest_P_Å": [2.216, 2.222, 2.225, 2.234, 2.243], "mean_distance_from_P_to_its_4_nearest_P_Å": [2.25, 2.256, 2.261, 2.267, 2.273]}, "charge_0": {"plane": ["(0 0 1)", "(0 0 1)", null, "(0 1 0)", "(0 1 0)"], "change_in_formation_energy_meV": [-325, -156, 0, 136, 262], "mean_distance_from_Be_to_its_4_nearest_P_Å": [2.24, 2.25, 2.261, 2.272, 2.284], "mean_distance_from_P_to_its_3_nearest_P_Å": [2.262, 2.267, 2.272, 2.28, 2.286]}, "charge_-1": {"plane": ["(0 0 1)", "(0 0 1)", null, "(0 1 0)", "(0 1 0)"], "change_in_formation_energy_meV": [-429, -201, 0, 27, 47], "mean_distance_from_Be_to_its_4_nearest_P_Å": [2.214, 2.226, 2.238, 2.246, 2.255], "mean_distance_from_P_to_its_3_nearest_P_Å": [2.278, 2.283, 2.288, 2.298, 2.307]}, "(+1/0)_above_the_valence_band_eV": [1.084, 1.114, 1.139, 1.058, 0.978], "(0/-1)_above_the_valence_band_eV": [1.145, 1.205, 1.25, 1.142, 1.035]}, "uniaxial_stress_along_[1 1 0]_unless_another_is_named": {"strain_%": [-1.0, 0.0, 1.0], "stress_GPa": [-0.97, 0.0, 0.94], "volume_change_per_unit_strain": 0.46, "band_gap_eV": [1.339, 1.364, 1.302], "rise_of_the_valence_top_beyond_its_mean_slope_meV": [51, 0, 32], "what_spin–orbit_coupling_would_add_to_that_rise_meV": [-18, 0, -8], "charge_+1": {"direction": ["[0 1 -1]", null, "[1 1 0]"], "change_in_formation_energy_meV": [-34, 0, 102], "the_same_at_the_conduction_band_meV": [-59, 0, 40], "mean_distance_from_Be_to_its_3_nearest_P_Å": [2.219, 2.225, 2.225], "mean_distance_from_P_to_its_4_nearest_P_Å": [2.258, 2.261, 2.264]}, "charge_0": {"direction": ["[1 0 -1]", null, "[1 0 1]"], "change_in_formation_energy_meV": [-107, 0, 30], "mean_distance_from_Be_to_its_4_nearest_P_Å": [2.256, 2.261, 2.266], "mean_distance_from_P_to_its_3_nearest_P_Å": [2.267, 2.272, 2.274]}, "charge_-1": {"direction": ["[1 1 0]", null, "[1 0 1]"], "change_in_formation_energy_meV": [-178, 0, -61], "mean_distance_from_Be_to_its_4_nearest_P_Å": [2.233, 2.238, 2.241], "mean_distance_from_P_to_its_3_nearest_P_Å": [2.28, 2.288, 2.291]}, "(+1/0)_above_the_valence_band_eV": [1.067, 1.139, 1.067], "(0/-1)_above_the_valence_band_eV": [1.178, 1.25, 1.159]}}, "run_times": ["HSE06 relaxation and search for lower states of the perfect supercell, in the DFT code (256 atoms): 72 s on one H200.", "HSE06 relaxation and search for lower states, in the DFT code, 3 runs (256 atoms): 72 to 79 s each on one H100.", "HSE06 relaxations and searches for lower states under strain of the perfect supercell, in the DFT code, 7 runs (256 atoms): 112 to 225 s each on one H200.", "HSE06 relaxations and searches for lower states under strain, in the DFT code, 3 runs (256 atoms): 540 to 618 s each on one H100.", "HSE06 relaxations and searches for lower states under strain of the perfect supercell, in the DFT code (256 atoms): 220 s on one H100.", "DD-r²SCAN relaxation and search for lower states of the perfect supercell, in the DFT code (256 atoms): 83 s on one H200.", "DD-r²SCAN relaxation and search for lower states, in the DFT code, 3 runs (256 atoms): 97 to 111 s each on one H100.", "r²SCAN relaxation and search for lower states of the perfect supercell, in the DFT code (256 atoms): 167 s on 32 vCPUs (AMD EPYC).", "r²SCAN relaxation and search for lower states, in the DFT code, 3 runs (256 atoms): 298 to 632 s each on 32 vCPUs (AMD EPYC 9755)."]}